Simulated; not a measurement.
{"formula": "FrLiMgSe2", "space_group": "I-4m2", "property": "Bader charges", "method": {"name": "r²SCAN+rVV10, with Bader's analysis of the density", "program": "our DFT code", "known_error": "In our tests on over 100 crystals, our DFT code's and VASP's mean charges of an element differed by 0.01 e in the median, and by about 0.3 e at most, in perchlorates, where our DFT code's match a calculation with all the electrons."}, "notes": ["A Bader charge is not an oxidation state: in a salt it's usually smaller, and in an alloy it also counts how the atoms share the space.", "Our own script averages the atoms' charges, and gives any maximum of the density on a bond between two like atoms of a non-metal or metalloid to those atoms.", "The values leave out spin–orbit coupling.", "The remaining notes are on the crystal's structure and ground state.", "Nearly all the compounds of Fr from which the hull is built are copies of like elements' compounds, so a missing competing phase is likelier than usual.", "The gap in r²SCAN+rVV10 is typically 20 to 30% too narrow, by our tests.", "With spin–orbit coupling a gap in r²SCAN+rVV10 is usually too narrow, so it needn't be nearer the real one than the gap without."], "values": {"mean_charges_e": {"Fr": 0.8, "Li": 0.87, "Mg": 1.64, "Se": -1.65}, "mean_basin_volumes_Å3": {"Fr": 41.5, "Li": 3.6, "Mg": 6.6, "Se": 44.0}}, "structure": {"cell": {"a": 4.352, "c": 14.761}, "sites": [["Fr", "2a", 0, 0, 0], ["Li", "2c", 0, 0.5, 0.25], ["Mg", "2d", 0, 0.5, 0.75], ["Se", "4e", 0, 0, 0.3447]], "relaxed_in": "r²SCAN+rVV10", "starting_structure": "a guess, made by putting other elements into another crystal's structure, with its cell estimated from like compounds, by learned potentials and a fit to DFT's volumes"}, "ground_state": {"method": "r²SCAN+rVV10", "program": "our DFT code", "energy_above_hull_meV_per_atom": 0, "magnetic_order": "none"}, "run_times": {"this_property": ["Our DFT code, r²SCAN+rVV10 single point with Bader charges (5 atoms, 288 k-points): 24 s on 4 vCPUs (Intel Xeon)."]}}